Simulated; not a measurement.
{"material": "One layer of SnS₂ on one polar layer of CuGaP₂Se₆, in both of its polarities", "series": ["One layer of a semiconductor on one of CuGaP₂Se₆: the semiconductor, and with it the polar layer's strain changes", "One layer of SnS₂ on one polar layer: the polar layer, and with it that layer's strain changes"], "method": "Plane-wave PAW DFT in VASP, with static nuclei and a dipole correction, for a free-standing stack. It's relaxed in r²SCAN+rVV10 at 600 eV and 6×6 k-points, and again in each of rev-vdW-DF2 and optB86b-vdW, on that method's own lattice. The cell has √3×√3 of the semiconductor, on its own lattice, over 1×1 of the polar layer, which is strained to fit it. Their lattices are 30° apart. HSE06-D3(BJ) gives single points on the r²SCAN+rVV10 structures, at 450 eV and 3×3 k-points. Levels are generalised Kohn–Sham ones, on the mesh and the lines of symmetry, or for HSE06 on its mesh and at the main method's edges and valleys. Spin–orbit coupling is left out unless it's named, and starts with spin were tried in r²SCAN+rVV10. Each layer's type of structure is assumed, and it may never have been made in that form. In each polarity, every registry in which the layers share a threefold axis was roughly relaxed in rev-vdW-DF2, with the semiconductor as it is and turned by 60°, and all methods take the lowest. No lower symmetry was tried. The FFT grids are set by hand, so that compared runs share them, and VASP warns wherever one is under its accurate size.", "definitions": "The binding energy is against the layers alone on the same lattice, per area of one interface, and a spacing is between the facing planes of atoms. The potential's step is the electrostatic potential in the vacuum above less that below, and so is positive where the dipole points up. An electron's vacuum level is that much higher below than above. The polarisation is the dipole per area, which is ε₀ times the step. The moved electrons are those that cross the middle of a gap as the layers are put together. A layer's edge is its highest filled or lowest empty state that lies mostly on its atoms, and is null if under 70% of that state does, if it may be a nearly free state, if the filled and empty bands cross, or if none was among the calculated bands.", "known_errors": ["These junctions weren't checked against measurements. The polar layer's strain moves its band edges, and a real junction would have a moiré in its place.", "These methods' gaps, HSE06's included, are usually under a free layer's quasiparticle gap, so they can close the gap, and move charge across it, where a real junction wouldn't."], "doubts": ["HSE06-D3(BJ)'s energy between the polarities is probably too large. In the first four junctions with Cu it was about twice r²SCAN+rVV10's, and nearly all from D3's pairwise term."], "layers_from_the_bottom": [{"layer": "CuGaP₂Se₆", "structure": "of CuInP₂S₆'s type", "r²SCAN+rVV10": {"own_lattice_constant_A": 6.317, "strain_percent": 0.22, "size_of_its_own_step_V": 0.359}}, {"layer": "SnS₂", "structure": "octahedral (T)", "r²SCAN+rVV10": {"own_lattice_constant_A": 3.655, "strain_percent": 0.0, "size_of_its_own_step_V": 0.0}}], "polarities": {"its dipole towards the semiconductor, which lies on its side with the Cu": {"binding_energy_meV_per_A2": {"r²SCAN+rVV10": 17.01}, "spacing_A": {"r²SCAN+rVV10": 3.18, "rev-vdW-DF2": 3.06, "optB86b-vdW": 3.07}, "potential's_step_V": {"r²SCAN+rVV10": 0.186, "rev-vdW-DF2": 0.023, "optB86b-vdW": 0.036, "HSE06-D3(BJ)": 0.245}, "electrons_moved_up_to_the_semiconductor_1e12_per_cm2": {"r²SCAN+rVV10": [5.85]}, "gap_eV": {"r²SCAN+rVV10": 0.646, "rev-vdW-DF2": 0.45, "optB86b-vdW": 0.445, "HSE06": 1.226}, "valence_and_conduction_edges_against_the_vacuum_above_eV": {"r²SCAN+rVV10": [-5.786, -5.14], "rev-vdW-DF2": [-5.858, -5.409], "optB86b-vdW": [-5.79, -5.346], "HSE06": [-6.147, -4.921]}, "their_places_in_the_common_cell's_folded_zone": {"r²SCAN+rVV10": ["Γ, with 100% and 0% on the layers from the bottom", "M, with 5% and 95% on the layers from the bottom"], "rev-vdW-DF2 with spin–orbit coupling": ["Γ, with 99% and 1% on the layers from the bottom", "M, with 9% and 91% on the layers from the bottom"], "HSE06": ["Γ, with 99% and 1% on the layers from the bottom", "M, with 4% and 96% on the layers from the bottom"]}, "alignment": {"r²SCAN+rVV10": "staggered, with the valence edge on the polar layer and the conduction edge on the semiconductor", "rev-vdW-DF2": "staggered, with the valence edge on the polar layer and the conduction edge on the semiconductor", "rev-vdW-DF2 with spin–orbit coupling": "staggered, with the valence edge on the polar layer and the conduction edge on the semiconductor", "optB86b-vdW": "staggered, with the valence edge on the polar layer and the conduction edge on the semiconductor", "HSE06": "staggered, with the valence edge on the polar layer and the conduction edge on the semiconductor"}, "semiconductor's_valence_and_conduction_edges_over_the_polar_layer's_eV": {"r²SCAN+rVV10": [-1.347, -0.516], "rev-vdW-DF2": [-1.103, -0.277], "rev-vdW-DF2 with spin–orbit coupling": [-1.161, -0.278], "optB86b-vdW": [-1.129, -0.314], "HSE06": [-1.271, -0.551]}, "semiconductor's_edges_against_the_vacuum_below_the_polar_layer_eV": {"r²SCAN+rVV10": [-7.319, -5.325], "rev-vdW-DF2": [-6.985, -5.432], "rev-vdW-DF2 with spin–orbit coupling": [-6.978, -5.423], "optB86b-vdW": [-6.955, -5.382], "HSE06": [-7.663, -5.165]}}, "its dipole away from the semiconductor, which lies on its side without the Cu": {"binding_energy_meV_per_A2": {"r²SCAN+rVV10": 15.7}, "spacing_A": {"r²SCAN+rVV10": 3.19, "rev-vdW-DF2": 3.05, "optB86b-vdW": 3.06}, "potential's_step_V": {"r²SCAN+rVV10": -0.454, "rev-vdW-DF2": -0.498, "optB86b-vdW": -0.493, "HSE06-D3(BJ)": -0.41}, "electrons_moved_up_to_the_semiconductor_1e12_per_cm2": {"r²SCAN+rVV10": [3.77]}, "gap_eV": {"r²SCAN+rVV10": 0.909, "rev-vdW-DF2": 0.661, "rev-vdW-DF2 with spin–orbit coupling": 0.603, "optB86b-vdW": 0.656, "HSE06": 1.513}, "valence_and_conduction_edges_against_the_vacuum_above_eV": {"r²SCAN+rVV10": [-6.056, -5.147], "rev-vdW-DF2": [-6.077, -5.416], "rev-vdW-DF2 with spin–orbit coupling": [-6.016, -5.413], "optB86b-vdW": [-6.009, -5.353], "HSE06": [-6.441, -4.928]}, "their_places_in_the_common_cell's_folded_zone": {"r²SCAN+rVV10": ["Γ, with 100% and 0% on the layers from the bottom", "M, with 4% and 96% on the layers from the bottom"], "rev-vdW-DF2 with spin–orbit coupling": ["Γ, with 100% and 0% on the layers from the bottom", "M, with 8% and 92% on the layers from the bottom"], "HSE06": ["Γ, with 100% and 0% on the layers from the bottom", "M, with 3% and 97% on the layers from the bottom"]}, "alignment": {"r²SCAN+rVV10": "staggered, with the valence edge on the polar layer and the conduction edge on the semiconductor", "rev-vdW-DF2": "staggered, with the valence edge on the polar layer and the conduction edge on the semiconductor", "rev-vdW-DF2 with spin–orbit coupling": "staggered, with the valence edge on the polar layer and the conduction edge on the semiconductor", "optB86b-vdW": "staggered, with the valence edge on the polar layer and the conduction edge on the semiconductor", "HSE06": "staggered, with the valence edge on the polar layer and the conduction edge on the semiconductor"}, "semiconductor's_valence_and_conduction_edges_over_the_polar_layer's_eV": {"r²SCAN+rVV10": [null, -0.265], "rev-vdW-DF2": [-0.882, -0.073], "rev-vdW-DF2 with spin–orbit coupling": [-0.939, -0.076], "optB86b-vdW": [-0.905, -0.109], "HSE06": [-0.993, -0.306]}, "semiconductor's_edges_against_the_vacuum_below_the_polar_layer_eV": {"r²SCAN+rVV10": [null, -4.693], "rev-vdW-DF2": [-6.461, -4.918], "rev-vdW-DF2 with spin–orbit coupling": [-6.456, -4.914], "optB86b-vdW": [-6.422, -4.861], "HSE06": [-7.024, -4.518]}}}, "changes_as_the_dipole_turns_towards_the_semiconductor": {"energy_meV_per_A2": {"r²SCAN+rVV10": -1.31, "rev-vdW-DF2": -1.07, "optB86b-vdW": -1.08, "HSE06-D3(BJ)": -2.79}, "methods_agree_on_the_lower_polarity": "yes", "potential's_step_V": {"r²SCAN+rVV10": 0.64, "rev-vdW-DF2": 0.521, "optB86b-vdW": 0.528, "HSE06-D3(BJ)": 0.655}, "mean_electrostatic_potential_at_the_semiconductor's_atoms_over_the_polar_layer's_V": {"r²SCAN+rVV10": 0.29, "rev-vdW-DF2": 0.224, "rev-vdW-DF2 with spin–orbit coupling": 0.222, "optB86b-vdW": 0.228, "HSE06": 0.305}, "semiconductor's_valence_edge_over_the_polar_layer's_eV": {"rev-vdW-DF2": -0.222, "rev-vdW-DF2 with spin–orbit coupling": -0.222, "optB86b-vdW": -0.224, "HSE06": -0.279, "methods_agree_on_the_sign": "yes"}, "semiconductor's_conduction_edge_over_the_polar_layer's_eV": {"r²SCAN+rVV10": -0.25, "rev-vdW-DF2": -0.204, "rev-vdW-DF2 with spin–orbit coupling": -0.201, "optB86b-vdW": -0.205, "HSE06": -0.244, "methods_agree_on_the_sign": "yes"}}, "r²SCAN+rVV10_structure_with_the_dipole_towards_the_semiconductor": {"cell_A": [[5.4828, -3.1655, 0.0], [5.4828, 3.1655, 0.0], [0.0, 0.0, 24.0]], "fractional_positions": {"Cu": "0.0000 0.0000 0.4267", "Ga": "0.3333 0.3333 0.3620", "P": "0.6667 0.6667 0.4181; 0.6667 0.6667 0.3254", "Se": "0.6275 0.0218 0.4434; 0.3362 0.0032 0.3016; 0.3507 0.6275 0.4434; 0.6606 0.3362 0.3016; 0.0218 0.3507 0.4434; 0.0032 0.6606 0.3016", "S": "0.3318 0.9998 0.5760; 0.6655 0.0001 0.6984; 0.6683 0.3318 0.5760; 0.0001 0.3344 0.6984; 0.9998 0.6683 0.5760; 0.3344 0.6655 0.6984", "Sn": "0.0000 0.0000 0.6377; 0.3333 0.3333 0.6370; 0.6667 0.6667 0.6371"}}, "run_times": ["r²SCAN+rVV10 relaxation in VASP, 2 runs (3 atoms): 62 to 108 s each on 8 vCPUs (AMD EPYC).", "r²SCAN+rVV10 relaxation in VASP, 3 runs (10 atoms): 717 to 1,694 s each on 16 vCPUs (AMD EPYC, Intel Xeon).", "rev-vdW-DF2 relaxation in VASP (3 atoms): 92 s on 8 vCPUs (AMD EPYC).", "rev-vdW-DF2 relaxation in VASP, 16 runs (10 to 19 atoms): 286 to 950 s each on 16 vCPUs (AMD EPYC, Intel Xeon).", "r²SCAN+rVV10 relaxation in VASP, 2 runs (19 atoms): 1,397 to 1,751 s each on 32 vCPUs (AMD EPYC, Intel Xeon).", "r²SCAN+rVV10 single point and bands in VASP, 2 runs (19 atoms): 791 to 1,009 s each on 32 vCPUs (AMD EPYC).", "r²SCAN+rVV10 single points in VASP (9 atoms): 520 s on 16 vCPUs (AMD EPYC).", "rev-vdW-DF2 single point and bands in VASP, 2 runs (19 atoms): 582 to 1,513 s each on 32 vCPUs (AMD EPYC).", "rev-vdW-DF2 single point and bands with spin–orbit coupling in VASP (19 atoms): 2,295 s on 32 vCPUs (AMD EPYC).", "single point and bands in VASP, with no result as it ran out of memory: 3,537 s on 32 vCPUs (AMD EPYC).", "rev-vdW-DF2 single point and bands with spin–orbit coupling in VASP (19 atoms): 3,677 s on 60 vCPUs (AMD EPYC).", "rev-vdW-DF2 single points in VASP (9 atoms): 212 s on 8 vCPUs (AMD EPYC).", "optB86b-vdW relaxation in VASP (3 atoms): 85 s on 8 vCPUs (Intel Xeon).", "optB86b-vdW relaxation in VASP, 4 runs (10 to 19 atoms): 605 to 1,033 s each on 16 vCPUs (AMD EPYC).", "optB86b-vdW single point and bands in VASP, 2 runs (19 atoms): 677 to 959 s each on 32 vCPUs (AMD EPYC).", "optB86b-vdW single points in VASP (9 atoms): 423 s on 8 vCPUs (AMD EPYC).", "r²SCAN+rVV10 single points with spin in VASP, 2 runs (19 atoms): 742 to 833 s each on 32 vCPUs (AMD EPYC).", "r²SCAN+rVV10 single points of the layers, together and alone, in VASP, 2 runs (19 atoms): 588 to 801 s each on 32 vCPUs (AMD EPYC, Intel Xeon).", "HSE06-D3(BJ) single point in VASP, 2 runs (19 atoms): 757 to 1,341 s each on 32 vCPUs (AMD EPYC)."]}